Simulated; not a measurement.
{"material": "Pm-3n V₃Sb(110) on P-4m2 InGaAs₂(100) [zincblende (110)]", "family": "metals on semiconductors and insulators", "design": {"substrate": "InGaAs2", "film": "V3Sb", "fit": 1}, "method": "One abrupt interface between two stoichiometric slabs in vacuum, at 0 K, with the film strained to the substrate. Indices are on the axes of each space group's standard setting. Each crystal was relaxed beforehand in r²SCAN+rVV10 in VASP. The learned potential PET-MAD ranked its faces and endings, and with D3 chose the arrangement, and but for magnetic metals and some other magnets set the film's thinning and inner displacements and each slab's far face, which DFT holds as they are. r²SCAN+rVV10 in our DFT code (PAW, 480 eV, dipole correction) relaxed up to 6 Å on each side of the interface, and the same atoms of each slab alone, for up to three pairs of endings. The values are those of the pair with the highest work of separation less the cost of its two cuts, which is the potential's less what the bare slabs gain in DFT. Band edges are those of the unstrained bulk crystals in HSE06, plus any spin–orbit shift from r²SCAN in VASP, lined up by the atoms' potentials in each slab's middle, and followed to the interface along any field there.", "check_against_measurements": {"summary": "The barriers were compared with published measurements on 249 pairs, whatever face was measured and with a pair's two barriers related by its measured gap, and were 0.45 eV off for electrons and 0.53 for holes (root mean square), with the largest misses on wide gaps. Their differences between two substrates under one metal beat predicting none, though for electrons only narrowly without the gaps of over 5 eV, but those between two metals on one substrate didn't: they were 0.44 eV off against 0.38, though 70% of those measured at 0.2 eV or more had the right sign. The works were compared with those of 62 pairs, mostly from liquid drops on ceramics or glass and then raised by 28% (the median by which the solid metals' calculated surface energies exceed their liquids' measured surface tensions), and were 0.76 J/m² too high on average, most of all on nitrides, SiC and diamond, and their differences were worse than predicting none (1.04 against 0.54 J/m²). The dipole is unchecked. Where two metals' barriers were calculated to differ by 0.65 eV or more, the measured difference was typically a third of that, so a ranking of metals is the calculation's, and may not hold in real contacts. The 25 electron barriers that were calculated at 0.6 eV or less, with 1.5 eV or more for holes, were 0.5 eV too low on average. About a fifth of the library was added after this comparison: most of its magnets, ordered alloys and semimetals, every crystal of over 24 atoms, and those with Pr, Nd or a noble gas. Eleven electron barriers with those metals, seven of them Cr's, were then 0.77 eV off, or 0.43 without Cr on BN, which was 2.2 eV too low. Three more were stopped unfinished.", "properties": {"electron barrier": {"bar": "missed, with an error in a change of substrate of 0.63 eV, against a bar of 0.40 and 1.31 for predicting no change", "least_change_taken_as_resolved": "0.65 eV"}, "hole barrier": {"bar": "missed, with an error in a change of substrate of 0.80 eV, against a bar of 0.40 and 1.71 for predicting no change", "least_change_taken_as_resolved": "0.8 eV"}}, "failed": {"a barrier's change between two metals on one substrate": "an error of 0.44 eV, against a bar of 0.40 and 0.38 for predicting no change", "work of separation": "an error in a change of 1.04 J/m², against a bar of 0.45 and 0.54 for predicting no change"}}, "known_limit": "Against measurements of liquid metals on crystals with a gap, this method's works of separation did worse than predicting no change. They are those of ideal, clean faces, and can be many times the measured ones, above all on diamond, SiC and nitrides.", "warnings": ["Under this face, InGaAs₂'s ordered cell has planes with unlike shares of In and Ga, where a random alloy's are alike. So its bare levels and the values belong to this ordering and ending, and needn't be the alloy's.", "InGaAs₂ is a small ordered cell, which stands for a crystal whose mixed atoms are usually disordered. Its gap and band edges may differ from a random one's by a few tenths of an eV.", "Nothing tests how far the two crystals would react in time, or whether this interface could be grown. Other faces, endings or oxygen contents can give very different values."], "caution": "Some of these results are doubtful; see the notes after them.", "substrate": {"formula": "InGaAs2", "space_group": "P-4m2", "lattice_lengths_A": [4.129, 4.129, 5.929], "face": "(100)", "cells_in_the_ending": 1, "outer_planes_before_relaxing": "GaAs, InAs at 2.1 Å", "on_the_relaxed_bare_face": "each element's outermost atom lies at a depth of 0.0 Å for As, 0.8 Å for Ga and 2.2 Å for In", "hse06_gap_eV": 0.56, "r2scan_rvv10_gap_without_spin_orbit_coupling_eV": 0.33, "spin_orbit_coupling_included": true, "bare_ionisation_energy_eV": 5.18, "bare_electron_affinity_eV": 4.62}, "film": {"formula": "V3Sb", "space_group": "Pm-3n", "lattice_lengths_A": [4.899, 4.899, 4.899], "face": "(110)", "cells_in_the_ending": 1, "outer_planes_before_relaxing": "V₂, V₂ at 0.9 Å, V₂ at 1.7 Å, Sb₂ at 2.6 Å", "on_the_relaxed_bare_face": "each element's outermost atom lies at a depth of 0.0 Å for V and 2.5 Å for Sb", "note": "The lattice lengths are the unstrained crystal's, and the bare levels the strained film's.", "bare_work_function_eV": 3.84}, "fit": "2 cells of V₃Sb(110) on 3 of InGaAs₂(100), with [1-10] along [011], in 73.4 Å² and 136 atoms; the film is strained by +4.8% and +3.2% in the plane and −2.7% along its normal", "values": {"electron_barrier_eV": -0.09, "hole_barrier_eV": 0.65, "work_of_separation_J_per_m2": 3.63, "shortest_distance_across_A": 2.39, "interface_dipole_eV": -0.69}, "standard_errors": {"electron_barrier_eV": 0.2, "hole_barrier_eV": 0.2, "interface_dipole_eV": 0.2}, "definitions": {"electron_barrier_eV": "The substrate's conduction edge less the Fermi level.", "hole_barrier_eV": "The Fermi level less the substrate's valence edge.", "work_of_separation_J_per_m2": "The energy to part the interface into two relaxed slabs, with the film still strained.", "shortest_distance_across_A": "The shortest distance between an atom of the substrate and one of the film.", "interface_dipole_eV": "How far joining raises the film's levels against the substrate's, from where a common vacuum level puts them.", "standard_errors": "Rough allowances for tied endings, a field in a slab, charge in r²SCAN's bands or a semimetal's gap on the k-mesh. They aren't statistical, and leave out the method's own error."}, "search": ["the learned potential PET-MAD, with D3's dispersion, relaxed 64 placings of 6 pairs of endings, and has a work of separation of 3.75 J/m² for this one", "InGaAs₂ ends, before relaxing and in one cell of its face, in GaAs, InAs at 2.1 Å", "V₃Sb ends, before relaxing and in one cell of its face, in V₂, V₂ at 0.9 Å, V₂ at 1.7 Å, Sb₂ at 2.6 Å", "InGaAs₂'s indices are on its ordered cell's axes, and its (100) is the (110) face of its parent zincblende"], "other_endings": ["in the same DFT with InGaAs₂ ending in InAs, GaAs at 2.1 Å, which ranks 0.64 J/m² behind: electron barrier −0.03 eV, hole barrier 0.59 eV, dipole −0.51 eV and work of separation 2.99 J/m², with a bare ionisation energy of 4.94 eV for InGaAs₂ and V–As nearest across (its joined cell's furthest atom, of In, moved 1.53 Å; less sure, for charge in r²SCAN's own bands, a negative barrier and a rearranged joined cell)"], "bonding": "shortest distance across 2.39 Å (V–As, the film's atom first); contacts within 1.17 times their covalent radii and 0.7 Å of both atoms' shortest: V–As 21.8 per nm² at 2.39–2.96 Å, V–Ga 20.4 per nm² at 2.43–2.95 Å, V–In 4.1 per nm² at 2.92–3.18 Å", "structure": {"cell_A": [[4.129, 5.929, 0.0], [-8.257, 5.929, 0.0], [0.0, 0.0, 50.4]], "symbols": "In As Ga As In As Ga As In As Ga As In As Ga As In As Ga As In As Ga As In As Ga As In As Ga As In As Ga As In As Ga As In As Ga As In As Ga As In As Ga As In As Ga As In As Ga As In As Ga As In As Ga As In As Ga As Sb Sb V V V V V V Sb Sb V V V V V V Sb Sb V V V V V V Sb Sb V V V V V V Sb Sb V V V V V V Sb Sb V V V V V V Sb Sb V V V V V V Sb Sb V V V V V V", "substrate_atoms": 72, "positions_from_the_learned_potential_A": [[-4.13, 5.51, 7.6], [-2.07, 10.03, 6.97], [-2.06, 8.91, 9.17], [-4.13, 7.53, 9.21], [-4.13, 5.92, 11.31], [-2.06, 10.24, 11.28], [-2.06, 8.89, 13.35], [-4.13, 7.53, 13.35], [-4.13, 5.93, 15.42], [-2.06, 10.26, 15.42], [-2.06, 8.89, 17.48], [-4.13, 7.53, 17.48], [-4.13, 5.93, 19.55], [-2.06, 10.26, 19.55], [-2.06, 8.89, 21.61], [-4.13, 7.53, 21.61], [-4.13, 5.93, 23.68], [-2.06, 10.26, 23.68], [-2.04, 8.86, 25.73], [-4.19, 7.67, 25.63], [-4.12, 5.7, 27.23], [-2.08, 10.19, 27.82], [-5.33, 3.94, 30.17], [-4.28, 6.55, 29.68], [-4.13, 11.44, 7.6], [2.06, 4.1, 6.97], [2.07, 2.98, 9.17], [0.0, 1.6, 9.21], [-4.13, 11.85, 11.31], [2.06, 4.31, 11.28], [2.06, 2.96, 13.35], [0.0, 1.6, 13.35], [0.0, 0.0, 15.42], [2.06, 4.33, 15.42], [2.06, 2.96, 17.48], [0.0, 1.6, 17.48], [0.0, 0.0, 19.55], [2.06, 4.33, 19.55], [2.06, 2.96, 21.61], [0.0, 1.6, 21.61], [0.0, 0.0, 23.68], [2.06, 4.33, 23.68], [1.97, 3.02, 25.81], [-0.01, 1.55, 25.82], [4.07, 5.87, 27.89], [2.07, 4.17, 28.12], [-5.52, 8.78, 30.25], [-1.08, 1.24, 30.3], [-0.01, 5.51, 7.6], [-2.07, 4.1, 6.97], [-2.06, 2.98, 9.17], [0.0, 7.53, 9.21], [0.0, 5.92, 11.31], [-2.06, 4.31, 11.28], [-2.06, 2.96, 13.35], [0.0, 7.53, 13.35], [-0.0, 5.93, 15.42], [-2.06, 4.33, 15.42], [-2.06, 2.96, 17.48], [0.0, 7.53, 17.48], [-0.0, 5.93, 19.55], [-2.06, 4.33, 19.55], [-2.06, 2.96, 21.61], [0.0, 7.53, 21.61], [-0.0, 5.93, 23.68], [-2.06, 4.33, 23.68], [-2.04, 2.93, 25.66], [0.05, 7.5, 25.81], [0.31, 6.39, 28.19], [-1.8, 4.57, 27.41], [-2.67, 3.47, 29.34], [-1.19, 5.7, 30.47], [-5.37, 8.67, 43.43], [-1.25, 1.26, 43.43], [0.28, 3.47, 42.6], [-6.91, 6.47, 42.6], [2.88, 4.96, 41.72], [0.82, 6.45, 41.69], [-0.68, 2.07, 40.92], [-5.95, 7.86, 40.92], [-7.44, 5.71, 40.07], [0.82, 4.22, 40.07], [2.33, 6.41, 39.32], [-4.82, 9.45, 39.32], [0.82, 2.0, 38.43], [-1.25, 3.49, 38.4], [1.35, 4.98, 37.53], [-3.85, 10.88, 37.52], [-5.38, 8.67, 36.73], [-1.25, 1.26, 36.73], [0.28, 3.47, 35.95], [-6.89, 6.48, 35.98], [2.87, 4.96, 35.1], [0.82, 6.45, 35.07], [-0.69, 2.04, 34.17], [-5.95, 7.91, 34.16], [-7.45, 5.68, 33.45], [0.84, 4.24, 33.38], [2.35, 6.4, 32.56], [-4.78, 9.49, 32.51], [0.8, 1.97, 31.86], [-1.24, 3.46, 31.74], [1.3, 5.13, 30.8], [-3.81, 10.91, 30.89], [-1.24, 5.7, 43.43], [-5.38, 4.22, 43.43], [-3.84, 6.43, 42.6], [-2.78, 3.5, 42.6], [-1.25, 7.93, 41.72], [-3.31, 9.41, 41.69], [-4.8, 5.03, 40.92], [-1.82, 4.9, 40.92], [-3.31, 2.74, 40.07], [-3.31, 7.19, 40.07], [-1.8, 9.38, 39.32], [-0.7, 6.48, 39.32], [-3.31, 4.97, 38.43], [-5.37, 6.45, 38.4], [-2.77, 7.95, 37.53], [0.28, 7.91, 37.52], [-1.25, 5.71, 36.73], [-5.37, 4.22, 36.73], [-3.85, 6.42, 35.97], [-2.77, 3.5, 35.96], [-1.25, 7.93, 35.08], [-3.31, 9.4, 35.07], [-4.83, 4.97, 34.16], [-1.8, 4.92, 34.18], [-3.31, 2.75, 33.38], [-3.35, 7.18, 33.42], [-1.82, 9.37, 32.55], [-0.7, 6.51, 32.71], [-3.31, 4.97, 31.7], [-5.45, 6.4, 31.75], [-2.69, 7.82, 30.92], [0.46, 7.72, 30.81]], "relaxed_positions_A": [[-4.13, 5.51, 7.6], [-2.07, 10.03, 6.97], [-2.06, 8.91, 9.17], [-4.13, 7.53, 9.21], [-4.13, 5.92, 11.31], [-2.06, 10.24, 11.28], [-2.06, 8.89, 13.35], [-4.13, 7.53, 13.35], [-4.13, 5.93, 15.42], [-2.06, 10.26, 15.42], [-2.06, 8.89, 17.48], [-4.13, 7.53, 17.48], [-4.13, 5.93, 19.55], [-2.06, 10.26, 19.55], [-2.06, 8.89, 21.61], [-4.13, 7.53, 21.61], [-4.13, 5.93, 23.68], [-2.06, 10.26, 23.68], [-2.06, 8.86, 25.74], [-4.2, 7.67, 25.62], [-4.09, 5.69, 27.23], [-2.08, 10.2, 27.83], [-5.3, 3.94, 30.17], [-4.28, 6.54, 29.68], [-4.13, 11.44, 7.6], [2.06, 4.1, 6.97], [2.07, 2.98, 9.17], [0.0, 1.6, 9.21], [-4.13, 11.85, 11.31], [2.06, 4.31, 11.28], [2.06, 2.96, 13.35], [0.0, 1.6, 13.35], [0.0, 0.0, 15.42], [2.06, 4.33, 15.42], [2.06, 2.96, 17.48], [0.0, 1.6, 17.48], [0.0, 0.0, 19.55], [2.06, 4.33, 19.55], [2.06, 2.96, 21.61], [0.0, 1.6, 21.61], [0.0, 0.0, 23.68], [2.06, 4.33, 23.68], [1.95, 3.03, 25.83], [-0.03, 1.54, 25.81], [4.07, 5.9, 27.93], [2.07, 4.19, 28.11], [-5.41, 8.77, 30.22], [-1.02, 1.23, 30.32], [-0.01, 5.51, 7.6], [-2.07, 4.1, 6.97], [-2.06, 2.98, 9.17], [0.0, 7.53, 9.21], [0.0, 5.92, 11.31], [-2.06, 4.31, 11.28], [-2.06, 2.96, 13.35], [0.0, 7.53, 13.35], [0.0, 5.93, 15.42], [-2.06, 4.33, 15.42], [-2.06, 2.96, 17.48], [0.0, 7.53, 17.48], [0.0, 5.93, 19.55], [-2.06, 4.33, 19.55], [-2.06, 2.96, 21.61], [0.0, 7.53, 21.61], [0.0, 5.93, 23.68], [-2.06, 4.33, 23.68], [-2.06, 2.93, 25.66], [0.03, 7.51, 25.8], [0.33, 6.42, 28.2], [-1.77, 4.55, 27.41], [-2.68, 3.42, 29.32], [-1.19, 5.72, 30.49], [-5.37, 8.66, 43.47], [-1.25, 1.25, 43.47], [0.29, 3.46, 42.64], [-6.91, 6.46, 42.64], [2.89, 4.95, 41.75], [0.82, 6.44, 41.72], [-0.67, 2.06, 40.95], [-5.94, 7.85, 40.95], [-7.43, 5.7, 40.1], [0.82, 4.21, 40.11], [2.34, 6.4, 39.35], [-4.82, 9.44, 39.35], [0.82, 1.99, 38.46], [-1.24, 3.48, 38.44], [1.36, 4.97, 37.56], [-3.84, 10.87, 37.56], [-5.37, 8.66, 36.76], [-1.24, 1.25, 36.76], [0.27, 3.44, 35.96], [-6.87, 6.47, 36.0], [2.86, 4.96, 35.12], [0.82, 6.45, 35.08], [-0.68, 2.05, 34.2], [-5.94, 7.91, 34.19], [-7.45, 5.68, 33.49], [0.83, 4.25, 33.4], [2.35, 6.38, 32.56], [-4.78, 9.49, 32.52], [0.84, 1.96, 31.88], [-1.22, 3.47, 31.73], [1.3, 5.1, 30.82], [-3.71, 10.87, 30.92], [-1.24, 5.69, 43.47], [-5.37, 4.21, 43.47], [-3.84, 6.42, 42.64], [-2.78, 3.49, 42.64], [-1.24, 7.92, 41.75], [-3.31, 9.4, 41.72], [-4.8, 5.02, 40.95], [-1.82, 4.89, 40.95], [-3.3, 2.73, 40.1], [-3.31, 7.18, 40.11], [-1.79, 9.37, 39.35], [-0.69, 6.47, 39.35], [-3.3, 4.96, 38.46], [-5.37, 6.44, 38.44], [-2.77, 7.94, 37.56], [0.29, 7.9, 37.56], [-1.24, 5.7, 36.76], [-5.37, 4.22, 36.76], [-3.86, 6.39, 35.98], [-2.76, 3.5, 35.98], [-1.24, 7.92, 35.1], [-3.3, 9.39, 35.09], [-4.83, 4.98, 34.19], [-1.8, 4.91, 34.19], [-3.3, 2.74, 33.4], [-3.34, 7.2, 33.44], [-1.82, 9.4, 32.55], [-0.7, 6.51, 32.73], [-3.28, 4.95, 31.7], [-5.46, 6.4, 31.78], [-2.71, 7.86, 30.91], [0.44, 7.72, 30.82]], "largest_force_eV_per_A": 0.03}, "notes_on_the_results": {"warnings": ["The Fermi level has reached r²SCAN's own conduction band, whose carriers hold it back, so the barriers are less sure. The edges are read just behind the relaxed atoms.", "A negative barrier's size isn't reliable, since the edges were corrected after the charge had settled, and the k-mesh misses the band's extremum. It means that there is little or no barrier, and that the other is about the gap.", "The joined cell has rearranged, moving an atom of As in InGaAs₂ by 2.3 Å, and another search could end elsewhere."]}, "run_times": ["structure search with the learned potential PET-MAD and D3 (136 atoms): 360 s on 16 vCPUs (Intel Xeon).", "r²SCAN+rVV10 potentials and edges of a bulk crystal in our DFT code (4 atoms): 6 s on 16 vCPUs (AMD EPYC).", "HSE06 band edges of a bulk crystal in our DFT code (4 atoms): 7 s on 16 vCPUs (AMD EPYC).", "r²SCAN+rVV10 relaxation of a slab in our DFT code, 5 runs (64 to 136 atoms): 81 to 472 s each on 16 vCPUs (Intel Xeon).", "r²SCAN+rVV10 single point of a slab in our DFT code, 2 runs (136 atoms): 251 to 345 s each on 60 vCPUs (AMD EPYC, Intel Xeon).", "r²SCAN+rVV10 single point of a slab in our DFT code, 3 runs (64 to 72 atoms): 188 to 258 s each on 16 vCPUs (Intel Xeon)."]}